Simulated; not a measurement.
{"formula": "K3Sc(IO3)6", "space_group": "P-1", "property": "Bader charges", "method": {"name": "r²SCAN, with Bader's analysis of the density", "program": "our DFT code", "known_error": "In our tests on over 100 crystals, our DFT code's and VASP's mean charges of an element differed by 0.01 e in the median, and by about 0.3 e at most, in perchlorates, where our DFT code's match a calculation with all the electrons."}, "notes": ["Sites are numbered by element in the order of the structure's list, and are given only where an element's atoms differ by 0.05 e or more.", "A Bader charge is not an oxidation state: in a salt it's usually smaller, and in an alloy it also counts how the atoms share the space.", "Our own script averages the atoms' charges, and gives any maximum of the density on a bond between two like atoms of a non-metal or metalloid to those atoms.", "The values leave out spin–orbit coupling.", "The remaining notes are on the crystal's structure and ground state.", "The gap in r²SCAN is typically 20 to 30% too narrow, by our tests."], "structure": {"cell": {"a": 6.927, "b": 7.057, "c": 10.615, "alpha": 98.32, "beta": 108.69, "gamma": 102.63}, "sites": [["K", "1a", 0, 0, 0], ["K", "2i", 0.3749, 0.0379, 0.7931], ["Sc", "1g", 0, 0.5, 0.5], ["I", "2i", 0.141, 0.556, 0.88], ["I", "2i", 0.2159, 0.9659, 0.3986], ["I", "2i", 0.4378, 0.4652, 0.3062], ["O", "2i", 0.0033, 0.8572, 0.2348], ["O", "2i", 0.0565, 0.5973, 0.7056], ["O", "2i", 0.1089, 0.4223, 0.1011], ["O", "2i", 0.1135, 0.8115, 0.5021], ["O", "2i", 0.298, 0.8072, 0.9671], ["O", "2i", 0.3092, 0.4688, 0.5436], ["O", "2i", 0.3848, 0.1958, 0.2628], ["O", "2i", 0.4133, 0.848, 0.3755], ["O", "2i", 0.4471, 0.4632, 0.8166]], "relaxed_in": "r²SCAN", "starting_structure": "a guess, made by putting other elements into another crystal's structure, and relaxing or resizing it with learned potentials"}, "values": {"mean_charges_e": {"K": 0.88, "Sc": 2.19, "I": 2.7, "O": -1.17}, "charges_of_unlike_sites_e": {"I1": 2.73, "I2": 2.67, "I3": 2.7, "O1": -1.15, "O2": -1.21, "O3": -1.16, "O4": -1.21, "O5": -1.15, "O6": -1.21, "O7": -1.15, "O8": -1.15, "O9": -1.13}, "mean_basin_volumes_Å3": {"K": 19.5, "Sc": 8.6, "I": 16.4, "O": 16.5}}, "ground_state": {"method": "r²SCAN", "program": "our DFT code", "energy_above_hull_meV_per_atom": 0, "magnetic_order": "none"}, "run_times": {"this_property": ["Our DFT code, r²SCAN single point with Bader charges (28 atoms, 96 k-points): 27 s on 16 vCPUs (Intel Xeon)."]}}